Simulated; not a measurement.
{"series": "Wet etching of Si(SiH₃)(OH)₂–SiH₃ by water", "what_changes": "the number of explicit waters", "about": "These values are gathered from the members' own records, and the series may have further members that aren't given here. A pair of members is compared in the methods that have both. The methods disagree on it if two put it in opposite orders, each by more than any stated margin, and it's otherwise too close to tell if one is within that margin. Signs are counted likewise. A percentage is null where the mean size is within the margin. Agreement between methods doesn't show that they're right.", "quantities": [{"quantity": "the free-energy barrier at 25 °C, in kJ/mol, as the largest rise from the separate reactants, their complex or an intermediate", "methods_and_checks": ["Each cluster is a free molecule, whose name gives the bond that breaks after a dash, or as atoms 1 and 2 of its SMILES, and one step's rate isn't a film's etch rate. The functionals' values are def2-TZVPD single points by PySCF 2.15.1, in SMD water unless another continuum is named, on B3LYP-D4's structures, which a learned potential proposed, and with B3LYP-D4's vibrations. Any CCSD(T) is Psi4 1.11's DLPNO, with MP2's correction to the basis limit and ωB97M-V's solvation. The separate reactants are the cluster alone, and the etchant with its waters, each at 1 mol/L but for water, which is pure. Every method's barrier is along the path whose top is the lowest found by ωB97M-V, though it may start from a minimum beside that path, and every method's highest free energy is on that same path, which needn't be the lowest by the other methods. These calculations missed their check against measurements. ωB97M-V's barriers are 13 kJ/mol (17%) off on average for molecules in water, and order 49 of 53 clearly different pairs rightly, but its differences are about as far off as the measured ones are large. Against films' etch rates it's 27 kJ/mol (30%) off for Si, Ge and their compounds, and 44 (54%) too low for metals' oxides. It orders only 24 of 35 clear pairs of films rightly, and wrongly makes nitride faster than silica in dilute HF, and Ge slower than Si in H₂O₂."], "members": [{"member": "no further water molecules", "note": "Direct.", "ωB97M-V": 134.9, "PBE0-D3(BJ)": 137.6, "r²SCAN-D4": 135.0, "LC-ωPBE-D3(BJ)": 151.9, "CCSD(T)": 148.3, "ωB97M-V in C-PCM": 138.8}, {"member": "1 further water molecule", "note": "Associative.", "ωB97M-V": 111.6, "PBE0-D3(BJ)": 110.9, "r²SCAN-D4": 106.7, "LC-ωPBE-D3(BJ)": 125.6, "CCSD(T)": 126.3, "ωB97M-V in C-PCM": 115.9}, {"member": "2 further water molecules", "note": "Direct. Its record lists a doubt.", "ωB97M-V": 96.1, "PBE0-D3(BJ)": 96.1, "r²SCAN-D4": 89.1, "LC-ωPBE-D3(BJ)": 111.3, "CCSD(T)": 112.0, "ωB97M-V in C-PCM": 102.8}, {"member": "3 further water molecules", "note": "Direct.", "ωB97M-V": 86.9, "PBE0-D3(BJ)": 82.9, "r²SCAN-D4": 78.1, "LC-ωPBE-D3(BJ)": 101.0, "CCSD(T)": 100.7, "ωB97M-V in C-PCM": 93.7}, {"member": "4 further water molecules", "note": "Direct.", "ωB97M-V": 88.2, "PBE0-D3(BJ)": 84.2, "r²SCAN-D4": 78.9, "LC-ωPBE-D3(BJ)": 102.1, "ωB97M-V in C-PCM": 95.1}, {"member": "6 further water molecules", "note": "Associative.", "ωB97M-V": 83.0, "PBE0-D3(BJ)": 75.6, "r²SCAN-D4": 71.9, "LC-ωPBE-D3(BJ)": 92.6, "ωB97M-V in C-PCM": 86.6}], "agreement": {"margin": 4.0, "all methods": {"on_each_member's_sign": {"agree": 6, "disagree": 0}, "on_each_pair's_order": {"agree": 13, "disagree": 0, "too_close_to_tell": 2}}, "PBE0-D3(BJ) against ωB97M-V": {"on_each_member's_sign": {"agree": 6, "disagree": 0}, "on_each_pair's_order": {"agree": 13, "disagree": 0, "too_close_to_tell": 2}, "mean_difference": -2.23, "mean_absolute_difference_as_percent_of_the_mean_size": 3.1, "mean_absolute_difference_in_changes_between_members_as_percent_of_their_mean_size": 19.3}, "r²SCAN-D4 against ωB97M-V": {"on_each_member's_sign": {"agree": 6, "disagree": 0}, "on_each_pair's_order": {"agree": 13, "disagree": 0, "too_close_to_tell": 2}, "mean_difference": -6.83, "mean_absolute_difference_as_percent_of_the_mean_size": 6.9, "mean_absolute_difference_in_changes_between_members_as_percent_of_their_mean_size": 20.8}, "LC-ωPBE-D3(BJ) against ωB97M-V": {"on_each_member's_sign": {"agree": 6, "disagree": 0}, "on_each_pair's_order": {"agree": 13, "disagree": 0, "too_close_to_tell": 2}, "mean_difference": 14.0, "mean_absolute_difference_as_percent_of_the_mean_size": 14.0, "mean_absolute_difference_in_changes_between_members_as_percent_of_their_mean_size": 12.0}, "ωB97M-V in C-PCM against ωB97M-V": {"on_each_member's_sign": {"agree": 6, "disagree": 0}, "on_each_pair's_order": {"agree": 13, "disagree": 0, "too_close_to_tell": 2}, "mean_difference": 5.37, "mean_absolute_difference_as_percent_of_the_mean_size": 5.4, "mean_absolute_difference_in_changes_between_members_as_percent_of_their_mean_size": 8.1}, "CCSD(T) against ωB97M-V": {"on_each_member's_sign": {"agree": 4, "disagree": 0}, "on_each_pair's_order": {"agree": 6, "disagree": 0}, "mean_difference": 14.5, "mean_absolute_difference_as_percent_of_the_mean_size": 13.5, "mean_absolute_difference_in_changes_between_members_as_percent_of_their_mean_size": 5.3}}}, {"quantity": "the path's highest free energy above the separate reactants at 25 °C, in kJ/mol", "methods_and_checks": ["Each cluster is a free molecule, whose name gives the bond that breaks after a dash, or as atoms 1 and 2 of its SMILES, and one step's rate isn't a film's etch rate. The functionals' values are def2-TZVPD single points by PySCF 2.15.1, in SMD water unless another continuum is named, on B3LYP-D4's structures, which a learned potential proposed, and with B3LYP-D4's vibrations. Any CCSD(T) is Psi4 1.11's DLPNO, with MP2's correction to the basis limit and ωB97M-V's solvation. The separate reactants are the cluster alone, and the etchant with its waters, each at 1 mol/L but for water, which is pure. Every method's barrier is along the path whose top is the lowest found by ωB97M-V, though it may start from a minimum beside that path, and every method's highest free energy is on that same path, which needn't be the lowest by the other methods. These calculations missed their check against measurements. ωB97M-V's barriers are 13 kJ/mol (17%) off on average for molecules in water, and order 49 of 53 clearly different pairs rightly, but its differences are about as far off as the measured ones are large. Against films' etch rates it's 27 kJ/mol (30%) off for Si, Ge and their compounds, and 44 (54%) too low for metals' oxides. It orders only 24 of 35 clear pairs of films rightly, and wrongly makes nitride faster than silica in dilute HF, and Ge slower than Si in H₂O₂."], "members": [{"member": "no further water molecules", "ωB97M-V": 134.9, "PBE0-D3(BJ)": 137.6, "r²SCAN-D4": 135.0, "LC-ωPBE-D3(BJ)": 151.9, "CCSD(T)": 148.3, "ωB97M-V in C-PCM": 138.8}, {"member": "1 further water molecule", "ωB97M-V": 111.6, "PBE0-D3(BJ)": 110.9, "r²SCAN-D4": 106.7, "LC-ωPBE-D3(BJ)": 125.6, "CCSD(T)": 126.3, "ωB97M-V in C-PCM": 115.9}, {"member": "2 further water molecules", "ωB97M-V": 96.1, "PBE0-D3(BJ)": 96.1, "r²SCAN-D4": 89.1, "LC-ωPBE-D3(BJ)": 111.3, "CCSD(T)": 112.0, "ωB97M-V in C-PCM": 102.8}, {"member": "3 further water molecules", "ωB97M-V": 86.9, "PBE0-D3(BJ)": 82.9, "r²SCAN-D4": 78.1, "LC-ωPBE-D3(BJ)": 101.0, "CCSD(T)": 100.7, "ωB97M-V in C-PCM": 93.7}, {"member": "4 further water molecules", "ωB97M-V": 88.2, "PBE0-D3(BJ)": 84.2, "r²SCAN-D4": 78.9, "LC-ωPBE-D3(BJ)": 102.1, "ωB97M-V in C-PCM": 95.1}, {"member": "6 further water molecules", "ωB97M-V": 83.0, "PBE0-D3(BJ)": 75.6, "r²SCAN-D4": 71.9, "LC-ωPBE-D3(BJ)": 92.6, "ωB97M-V in C-PCM": 86.6}], "agreement": {"margin": 4.0, "all methods": {"on_each_member's_sign": {"agree": 6, "disagree": 0}, "on_each_pair's_order": {"agree": 13, "disagree": 0, "too_close_to_tell": 2}}, "PBE0-D3(BJ) against ωB97M-V": {"on_each_member's_sign": {"agree": 6, "disagree": 0}, "on_each_pair's_order": {"agree": 13, "disagree": 0, "too_close_to_tell": 2}, "mean_difference": -2.23, "mean_absolute_difference_as_percent_of_the_mean_size": 3.1, "mean_absolute_difference_in_changes_between_members_as_percent_of_their_mean_size": 19.3}, "r²SCAN-D4 against ωB97M-V": {"on_each_member's_sign": {"agree": 6, "disagree": 0}, "on_each_pair's_order": {"agree": 13, "disagree": 0, "too_close_to_tell": 2}, "mean_difference": -6.83, "mean_absolute_difference_as_percent_of_the_mean_size": 6.9, "mean_absolute_difference_in_changes_between_members_as_percent_of_their_mean_size": 20.8}, "LC-ωPBE-D3(BJ) against ωB97M-V": {"on_each_member's_sign": {"agree": 6, "disagree": 0}, "on_each_pair's_order": {"agree": 13, "disagree": 0, "too_close_to_tell": 2}, "mean_difference": 14.0, "mean_absolute_difference_as_percent_of_the_mean_size": 14.0, "mean_absolute_difference_in_changes_between_members_as_percent_of_their_mean_size": 12.0}, "ωB97M-V in C-PCM against ωB97M-V": {"on_each_member's_sign": {"agree": 6, "disagree": 0}, "on_each_pair's_order": {"agree": 13, "disagree": 0, "too_close_to_tell": 2}, "mean_difference": 5.37, "mean_absolute_difference_as_percent_of_the_mean_size": 5.4, "mean_absolute_difference_in_changes_between_members_as_percent_of_their_mean_size": 8.1}, "CCSD(T) against ωB97M-V": {"on_each_member's_sign": {"agree": 4, "disagree": 0}, "on_each_pair's_order": {"agree": 6, "disagree": 0}, "mean_difference": 14.5, "mean_absolute_difference_as_percent_of_the_mean_size": 13.5, "mean_absolute_difference_in_changes_between_members_as_percent_of_their_mean_size": 5.3}}}]}